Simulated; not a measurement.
{"formula": "ZnIn3AsTe4", "space_group": "P1", "property": "surface energy and band edges", "of": {"face": "(0 1 0)", "terminations": ["Te, with Zn at 0.76 Å beneath it as cut", "Te, with In at 0.88 Å and Te at 1.30 Å beneath it as cut"]}, "method": {"name": "r²SCAN+rVV10 on a slab", "program": "dft"}, "notes": ["The cut breaks 2.4 In–Te (2.81 Å) and 2.4 Zn–Te (2.67 Å) bonds per nm², for the two new faces together.", "The slab's two sides differ, so its energy and stress are their means, and any pair of numbers is in the order of the terminations.", "The slab is bare and stoichiometric. A learned potential (PET-OMat) chose its cut.", "The values leave out spin–orbit coupling.", "The remaining notes are on the crystal's structure and ground state.", "Without spin–orbit coupling, a narrow gap in r²SCAN+rVV10 of a compound of Sb, Te, Hg or Tl can be too wide as well as too narrow.", "With spin–orbit coupling a gap in r²SCAN+rVV10 is usually too narrow, so it needn't be nearer the real one than the gap without."], "caution": "Some of these results are doubtful; see the notes after them.", "structure": {"cell": {"a": 6.144, "b": 7.514, "c": 7.537, "alpha": 80.52, "beta": 65.92, "gamma": 65.89}, "sites": [["Zn", "1a", 0, 0, 0], ["In", "1a", 0.2187, 0.3897, 0.1859], ["In", "1a", 0.6089, 0.192, 0.6133], ["In", "1a", 0.7928, 0.5871, 0.8097], ["As", "1a", 0.6764, 0.2766, 0.9063], ["Te", "1a", 0.085, 0.062, 0.2972], ["Te", "1a", 0.2682, 0.5254, 0.493], ["Te", "1a", 0.4283, 0.8893, 0.685], ["Te", "1a", 0.8185, 0.7157, 0.127]], "relaxed_in": "r²SCAN+rVV10", "starting_structure": "a guess, made by putting other elements into another crystal's structure, and relaxing or resizing it with learned potentials", "slab": {"atoms": 27, "thickness_A": 20.6, "surface_cell": {"a": 6.14, "b": 7.54, "gamma": 114.1}}}, "values": {"mean_surface_energy_J_per_m2": null, "ionisation_energy_eV": null, "electron_affinity_eV": null}, "ground_state": {"method": "r²SCAN+rVV10", "program": "dft", "energy_above_hull_meV_per_atom": 1, "magnetic_order": "none"}, "notes_on_the_results": {"notes": ["As cut, the slab has an electric field inside, from a polar cut or from charge that passes between its sides, and it wasn't relaxed. Another termination of this face needn't have one. Such a field tilts a slab's levels, and makes its energy depend on its thickness. So its figures are unreliable, and none is given as a value."], "on_the_method": {"known_error": "None applies, since it gives no value."}}, "run_times": {"this_property": ["The learned potential PET-OMat, first guess at the structure, which DFT may not use (9 atoms): 15 s on 4 vCPUs (AMD EPYC).", "The learned potential PET-OMat, screening and relaxations of candidate slabs, 6 runs (at most 128 atoms): from 43 s (1 face) to 4.3 min (18 faces) on 16 vCPUs, summing to 13 min.", "r²SCAN+rVV10 single point, 34 runs: from 17 s (18 atoms, 32 k-points) to 6.3 min (72 atoms, 32 k-points, cell with vacuum) on 16 vCPUs, summing to 55 min.", "r²SCAN+rVV10 single point, 6 runs (9 atoms): from 17 s (42 k-points) to 30 s (72 k-points) on 4 vCPUs (AMD EPYC), summing to 2.1 min.", "r²SCAN+rVV10 relaxation in a fixed cell, 4 runs (3 k-points, cell with vacuum): from 51 s (45 atoms, 6 steps) to 3.5 min (72 atoms, 5 steps) on 16 vCPUs (AMD EPYC), summing to 6.9 min.", "r²SCAN+rVV10 single point with band energies, 3 runs: from 10 s (9 atoms, 80 k-points, bands at 1 k-point) to 4.4 min (72 atoms, 6 k-points, bands at 17 k-points, cell with vacuum) on 16 vCPUs (AMD EPYC), summing to 6.7 min.", "r²SCAN+rVV10 single point with band energies (9 atoms, 36 k-points, bands at 1 k-point): 21 s on 4 vCPUs (AMD EPYC).", "HSE06 single point with band energies (9 atoms, 80 k-points, bands at 3 k-points): 30 s on 32 vCPUs (AMD EPYC).", "HSE06 single point, 2 runs (45 atoms, 2 k-points, cell with vacuum): 92 s to 3.0 min each on 16 vCPUs (AMD EPYC).", "Together these used 23 vCPU-hours.", "These runs were for 11 cuts of its faces together."]}}